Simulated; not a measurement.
{"formula": "Rb2InAt6O18", "space_group": "R-3", "property": "band gap", "method": {"name": "HSE06, without phonons or spin–orbit coupling", "program": "dft", "known_error": "In our tests HSE06 and r²SCAN disagreed on which magnets are half-metals, as on Co₂MnSi and Co₂FeSi, and we have no test of one spin's gap against measurement."}, "notes": ["HSE06 exaggerates a metal's splitting of the spins, and can make a half-metal of one that really has no such gap, or no moments.", "The calculation keeps the crystal's symmetry, so it could miss a gap that needs orbitals or charges to order, or atoms to pair.", "The remaining notes are on the crystal's structure and ground state.", "Nearly all the compounds of At from which the hull is built are copies of like elements' compounds, so a missing competing phase is likelier than usual.", "Spin–orbit coupling, left out unless a result names it, is strong in At. In our r²SCAN tests it raised four astatides' formation energies by 0.2 eV per At atom, lowered KAtF₄'s by as much, and narrowed the astatides' gaps by up to 0.9 eV.", "Without a U, r²SCAN can turn an insulating oxide or halide with moments into a metal.", "r²SCAN can give a metal moments that are too large, or that the real one lacks, and can choose the wrong order."], "caution": "The crystal's structure or ground state is in some doubt; see the notes after the results.", "values": {"band_gap_eV": 0.0, "gap_of_one_spin_eV": 3.99, "sizes_of_the_largest_moments_within_atomic_spheres_μB": {"O": 0.1}}, "structure": {"cell": {"a": 11.498, "c": 11.151}, "sites": [["Rb", "6c", 0, 0, 0.3375], ["In", "3a", 0, 0, 0], ["At", "18f", 0.0225, 0.3834, 0.7871], ["O", "18f", 0.0297, 0.5736, 0.3783], ["O", "18f", 0.0649, 0.164, 0.1207], ["O", "18f", 0.0766, 0.5566, 0.1175]], "relaxed_in": "r²SCAN", "starting_structure": "a guess, made by putting other elements into another crystal's structure, with its cell estimated from like compounds, by learned potentials and a fit to DFT's volumes"}, "ground_state": {"method": "r²SCAN", "program": "dft", "energy_above_hull_meV_per_atom": 64, "band_gap_eV": 0.0, "band_gap_with_spin_orbit_eV": 0.0, "magnetic_order": "ferromagnetic", "kind_of_order_is_decided_in_this_method": false}, "notes_on_the_results": {"notes": ["It is a half-metal in HSE06: the majority spin has a gap of 3.99 eV, with the Fermi level about 0.3 eV above the gap's lower edge.", "In r²SCAN it is a half-metal too.", "The remaining notes are on the crystal's structure and ground state.", "The magnetic order is undecided, since the lowest states are too close to rank with confidence.", "The ground state's Fermi level lies about 0.1 eV below a gap of about 3.0 eV, with 1 hole between them for every 27 atoms. A functional without exact exchange, or a high symmetry, can spread out a carrier that the real crystal traps."]}, "run_times": {"this_property": ["HSE06 single point with band energies (27 atoms, 54 k-points, bands at 8 k-points, spin-polarised): 4.3 min on 32 vCPUs (Intel Xeon)."]}}